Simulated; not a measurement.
{"subject": "Diffusion of O along the coincidence interface of Mo(110) with N-terminated WC-type TaN(0001)", "series": ["Solutes and the host's own atoms diffusing along the coincidence interface of Mo(110) with N-terminated WC-type TaN(0001), in which the moving element changes", "Diffusion of O along interfaces of Mo (bcc), in which the liner or cap changes"], "method": "Plane-wave PAW r²SCAN, at a cutoff of 540 eV, with no spin–orbit coupling, zero-point energy, tunnelling or entropy. The periodic cell has 187 sites and one defect, 7.7 Å from its images. Its size is fixed, as are the atoms at its second interface, 12.6 Å away through the Mo and 10.1 Å on the other side. The perfect crystal's cell has 128 sites, and meshes that are about as dense. A learned potential proposed the defect's forms and the hops between them, some of several atoms at once, from 4.5 Å into the Mo, where heights are negative, to 1.0 Å beyond the interface. The guest wasn't tried on the sites of the TaN or inside that, where it may lie lower. An optimiser of ours then relaxed on r²SCAN's forces the forms that might be lowest, and the forms and saddles of the lowest routes, aiming at 0.03 eV/Å, on 3 k-points and with a Gaussian smearing of 0.25 eV. Those runs had no spin. Hops in which atoms pass from site to site in a ring round the cell were left out. Each relaxed hop was traced from end to end, in steps that move no atom by more than about 1 Å, so a short one may have no points but its ends and its top. No frequencies were calculated. Each energy is a single point on 24 k-points, with a search for lower electronic states, extrapolated from a smearing of 0.15 eV. There the program solves a few k-points and interpolates to the rest, and the search's trials take a coarser mesh. The other methods are such single points on r²SCAN's deciding structures, on 24 k-points, scaled to their own volume of Mo: PBEsol (510 eV, lengths × 0.9932) and RPBE (510 eV, lengths × 1.008). Lengths, charges and moments are r²SCAN's. A route is a chain of hops that carries O on without end, at least partly along the named direction, and its migration barrier is its highest point over that defect's lowest form. Each activation energy counts from the lowest state in its own cell, so where the interface binds the mover it can have a higher one than the crystal and still carry more. An activation energy adds the cost of forming that defect from the lowest state of O in the same cell, with the host's atoms taken from or given to the perfect crystal. O was made to travel only as an interstitial.", "known_errors": "In random cases without a gap, a second search, twice as hard and on another potential, changed the easiest direction's value by 0.03 eV on average (2% of the mean value), and by over 0.1 eV in 4 of 32, and the other direction's by 0.02 eV on average (1% of the mean value), and by over 0.1 eV in 3 of 32. In tests, mostly of metals' grain boundaries, a new search in a cell of about twice the area changed the easiest direction's value by 0.15 eV on average (8% of the mean value), and by over 0.1 eV in 7 of 12, and the other direction's by 0.13 eV on average (6% of the mean value), and by over 0.1 eV in 3 of 11. One ordered boundary or interface at 0 K isn't a real one, which is more disordered and has many routes.", "lab_check": "This sort missed its lab check, of activation energies along wires' interfaces. Differences between liners or caps were off by 0.39 eV, or 128% of their measured size. Real liners and caps are often amorphous, and ours are crystals.", "clean_interface": {"method": "r²SCAN", "surface_cells_of_wire_and_partner": [15, 14], "angle_between_their_shortest_lattice_vectors_deg": 0.4, "wire_strain_percent": 0, "partner_principal_strains_percent": [1.4, -0.7], "wire_thickness_A": 12.6, "partner_thickness_A": 10.1, "wire_atoms_in_a_full_layer": 15, "wire_atoms_added_at_the_interface": -1, "wires_outer_layers": [{"atoms": 14, "spacing_from_the_partners_first_layer_A": 1.42}], "pairs_across_the_interface": {"Mo-N": {"shortest_A": 2.14, "within_2.7_A": {"pairs_per_nm2": 39.9, "mean_A": 2.22}}, "Mo-Ta": {"shortest_A": 2.81, "within_3.89_A": {"pairs_per_nm2": 13.3, "mean_A": 2.83}}}, "work_of_parting_one_layer_within_the_wire_J_m2": 5.94, "found_by": "learned potentials' searches over translations and the number of the wire's atoms, with the lowest forms relaxed in r²SCAN. The orientation and termination were chosen, and the interface was kept sharp."}, "doubts": ["Some of these results are doubtful; see the notes after them."], "in_the_perfect_crystal": [{"defect": "O on a site", "searched": {"PET-MAD": {"starts": 5, "forms": 1}, "r²SCAN": {"forms": 1}}, "forms": [{"form": "A", "O": {"neighbours_A": {"Mo": [2.03, 2.18, 2.19, 2.19, 2.19]}, "next_atom_beyond_those_A": 3.43, "Voronoi_volume_A3": 13.4, "from_the_nearest_Mo_site_A": 1.3, "Bader_charge_e": -1.2}, "over_the_lowest_form_eV": {"r²SCAN": 0.0}}], "lowest_form_over_the_lowest_state_of_O_here_eV": {"r²SCAN": 0.33, "PBEsol": 0.28, "RPBE": 0.25}}, {"defect": "O as an interstitial", "searched": {"PET-MAD": {"starts": 22, "forms": 2, "paths": 24}, "r²SCAN": {"forms": 1, "paths": 1, "further_tops_looked_at": 3}}, "forms": [{"form": "A", "O": {"neighbours_A": {"Mo": [1.93, 1.93, 2.19, 2.22, 2.27, 2.31]}, "next_atom_beyond_those_A": 3.49, "Voronoi_volume_A3": 9.8, "Bader_charge_e": -1.29}, "over_the_lowest_form_eV": {"r²SCAN": 0.02}}], "lowest_form_over_the_lowest_state_of_O_here_eV": {"r²SCAN": 0.0, "PBEsol": 0.0, "RPBE": 0.0}, "main_hops": [{"hop": 1, "between_forms": ["A", "A"], "atoms_that_move_A": [["O", 1.63]], "O_at_the_top": {"neighbours_A": {"Mo": [1.95, 1.96, 1.97, 1.97]}, "next_atom_beyond_those_A": 2.86, "Voronoi_volume_A3": 10.2, "Bader_charge_e": -1.24}, "top_over_its_two_ends_eV": {"r²SCAN": [-0.02, -0.02]}, "top_over_the_lowest_form_eV": {"r²SCAN": 0.0}}], "lowest_route_in_any_direction": {"hops_in_a_repeat": 2, "repeat_A": 3.15, "highest_hop": 1, "migration_barrier_eV": {"r²SCAN": 0.02, "PBEsol": 0.07, "RPBE": 0.1}}}], "at_the_interface": [{"defect": "O on a site", "searched": {"PET-MAD": {"starts": 45, "forms": 28}, "r²SCAN": {"forms": 4}}, "forms": [{"form": "A", "O": {"height_A": -1.53, "neighbours_A": {"Mo": [2.08, 2.08, 2.14, 2.17, 2.38]}, "next_atom_beyond_those_A": 2.82, "Voronoi_volume_A3": 12.4, "from_the_nearest_Mo_site_A": 1.61, "Bader_charge_e": -1.2}, "over_the_lowest_form_eV": {"r²SCAN": 0.0}}, {"form": "B", "O": {"height_A": -1.54, "neighbours_A": {"Mo": [2.09, 2.11, 2.12, 2.14, 2.34]}, "next_atom_beyond_those_A": 2.83, "Voronoi_volume_A3": 12.4, "from_the_nearest_Mo_site_A": 1.69, "Bader_charge_e": -1.2}, "over_the_lowest_form_eV": {"r²SCAN": 0.02}}], "lowest_form_over_the_lowest_state_of_O_here_eV": {"r²SCAN": 0.92, "PBEsol": 1.01, "RPBE": 0.62}}, {"defect": "O as an interstitial", "searched": {"PET-MAD": {"starts": 224, "forms": 108, "paths": 629}, "r²SCAN": {"forms": 21, "paths": 18, "further_tops_looked_at": 14}}, "forms": [{"form": "A", "O": {"height_A": -1.47, "neighbours_A": {"Mo": [2.0, 2.05, 2.1, 2.15, 2.17]}, "next_atom_beyond_those_A": 2.75, "Voronoi_volume_A3": 10.2, "Bader_charge_e": -1.23}, "over_the_lowest_form_eV": {"r²SCAN": 0.0}}, {"form": "B", "O": {"height_A": -1.47, "neighbours_A": {"Mo": [2.01, 2.06, 2.11, 2.13, 2.14]}, "next_atom_beyond_those_A": 2.7, "Voronoi_volume_A3": 10.0, "Bader_charge_e": -1.24}, "over_the_lowest_form_eV": {"r²SCAN": 0.04}}, {"form": "C", "O": {"height_A": -1.46, "neighbours_A": {"Mo": [2.0, 2.04, 2.07, 2.17, 2.22]}, "next_atom_beyond_those_A": 2.74, "Voronoi_volume_A3": 10.3, "Bader_charge_e": -1.23}, "over_the_lowest_form_eV": {"r²SCAN": 0.07}}, {"form": "D", "O": {"height_A": -1.23, "neighbours_A": {"Mo": [1.98, 2.01, 2.02, 2.04]}, "next_atom_beyond_those_A": 2.59, "Voronoi_volume_A3": 10.5, "Bader_charge_e": -1.19}, "over_the_lowest_form_eV": {"r²SCAN": 0.22}}, {"form": "E", "O": {"height_A": -1.48, "neighbours_A": {"Mo": [2.04, 2.07, 2.08, 2.09, 2.23]}, "next_atom_beyond_those_A": 2.57, "Voronoi_volume_A3": 9.9, "Bader_charge_e": -1.25}, "over_the_lowest_form_eV": {"r²SCAN": 0.28}}, {"form": "F", "O": {"height_A": -1.18, "neighbours_A": {"Mo": [1.97, 1.99, 2.0, 2.02]}, "next_atom_beyond_those_A": 2.51, "Voronoi_volume_A3": 10.5, "Bader_charge_e": -1.2}, "over_the_lowest_form_eV": {"r²SCAN": 0.5}}, {"form": "G", "O": {"height_A": -1.41, "neighbours_A": {"Mo": [2.02, 2.03, 2.05, 2.06]}, "next_atom_beyond_those_A": 2.49, "Voronoi_volume_A3": 10.0, "Bader_charge_e": -1.23}, "over_the_lowest_form_eV": {"r²SCAN": 0.64}}, {"form": "H", "O": {"height_A": -1.71, "neighbours_A": {"Mo": [2.0, 2.01, 2.04, 2.11, 2.12]}, "next_atom_beyond_those_A": 2.51, "Voronoi_volume_A3": 9.9, "Bader_charge_e": -1.25}, "over_the_lowest_form_eV": {"r²SCAN": 0.77}}, {"form": "I", "O": {"height_A": -1.21, "neighbours_A": {"Mo": [1.98, 1.99, 1.99, 2.01]}, "next_atom_beyond_those_A": 2.55, "Voronoi_volume_A3": 10.2, "Bader_charge_e": -1.2}, "over_the_lowest_form_eV": {"r²SCAN": 0.8}}, {"form": "J", "O": {"height_A": -1.7, "neighbours_A": {"Mo": [1.99, 2.0, 2.02, 2.14, 2.15]}, "next_atom_beyond_those_A": 2.5, "Voronoi_volume_A3": 9.9, "Bader_charge_e": -1.24}, "over_the_lowest_form_eV": {"r²SCAN": 0.83}}, {"form": "K", "O": {"height_A": -1.71, "neighbours_A": {"Mo": [2.02, 2.03, 2.05, 2.06, 2.11]}, "next_atom_beyond_those_A": 2.51, "Voronoi_volume_A3": 9.7, "Bader_charge_e": -1.25}, "over_the_lowest_form_eV": {"r²SCAN": 0.97}}, {"form": "L", "O": {"height_A": -1.68, "neighbours_A": {"Mo": [1.97, 1.99, 2.0, 2.15, 2.22], "N": [2.5]}, "next_atom_beyond_those_A": 2.89, "Voronoi_volume_A3": 10.1, "Bader_charge_e": -1.24}, "over_the_lowest_form_eV": {"r²SCAN": 1.06}}, {"form": "M", "O": {"height_A": -1.59, "neighbours_A": {"Mo": [1.92, 1.94, 2.03, 2.04]}, "next_atom_beyond_those_A": 2.44, "Voronoi_volume_A3": 9.9, "Bader_charge_e": -1.23}, "over_the_lowest_form_eV": {"r²SCAN": 1.85}}, {"form": "N", "O": {"height_A": -1.48, "neighbours_A": {"Mo": [1.89, 1.94, 1.97, 1.98], "N": [2.36]}, "next_atom_beyond_those_A": 2.91, "Voronoi_volume_A3": 10.3, "Bader_charge_e": -1.2}, "over_the_lowest_form_eV": {"r²SCAN": 1.89}}], "lowest_form_over_the_lowest_state_of_O_here_eV": {"r²SCAN": 0.0, "PBEsol": 0.0, "RPBE": 0.0}, "main_hops": [{"hop": 1, "between_forms": ["L", "D"], "atoms_that_move_A": [["O", 1.56]], "O_at_the_top": {"height_A": -1.78, "neighbours_A": {"Mo": [1.96, 1.98, 2.01, 2.01]}, "next_atom_beyond_those_A": 2.68, "Voronoi_volume_A3": 10.8, "Bader_charge_e": -1.25}, "top_over_its_two_ends_eV": {"r²SCAN": [0.39, 1.23]}, "top_over_the_lowest_form_eV": {"r²SCAN": 1.46}}, {"hop": 2, "between_forms": ["J", "D"], "atoms_that_move_A": [["O", 1.86]], "O_at_the_top": {"height_A": -1.29, "neighbours_A": {"Mo": [1.91, 1.93, 1.97, 2.27], "N": [2.32]}, "next_atom_beyond_those_A": 2.97, "Voronoi_volume_A3": 10.9, "Bader_charge_e": -1.19}, "top_over_its_two_ends_eV": {"r²SCAN": [0.95, 1.56]}, "top_over_the_lowest_form_eV": {"r²SCAN": 1.78}}, {"hop": 3, "between_forms": ["L", "C"], "atoms_that_move_A": [["O", 2.06]], "O_at_the_top": {"height_A": -1.28, "neighbours_A": {"Mo": [1.92, 1.93, 1.97, 2.27], "N": [2.32]}, "next_atom_beyond_those_A": 2.96, "Voronoi_volume_A3": 11.0, "Bader_charge_e": -1.18}, "top_over_its_two_ends_eV": {"r²SCAN": [0.76, 1.76]}, "top_over_the_lowest_form_eV": {"r²SCAN": 1.82}}, {"hop": 4, "between_forms": ["H", "J"], "atoms_that_move_A": [["O", 2.86]], "O_at_the_top": {"height_A": -1.31, "neighbours_A": {"Mo": [1.9, 1.93, 1.97, 2.28], "N": [2.33]}, "next_atom_beyond_those_A": 2.95, "Voronoi_volume_A3": 10.9, "Bader_charge_e": -1.19}, "top_over_its_two_ends_eV": {"r²SCAN": [1.16, 1.09]}, "top_over_the_lowest_form_eV": {"r²SCAN": 1.92}}, {"hop": 5, "between_forms": ["F", "K"], "atoms_that_move_A": [["O", 1.69]], "O_at_the_top": {"height_A": -1.64, "neighbours_A": {"Mo": [1.94, 1.97, 1.98]}, "next_atom_beyond_those_A": 2.25, "Voronoi_volume_A3": 10.6, "Bader_charge_e": -1.22}, "top_over_its_two_ends_eV": {"r²SCAN": [1.58, 1.12]}, "top_over_the_lowest_form_eV": {"r²SCAN": 2.08}}, {"hop": 6, "between_forms": ["I", "M"], "atoms_that_move_A": [["O", 1.81]], "O_at_the_top": {"height_A": -1.76, "neighbours_A": {"Mo": [1.95, 1.98, 1.99, 2.01]}, "next_atom_beyond_those_A": 2.67, "Voronoi_volume_A3": 10.3, "Bader_charge_e": -1.25}, "top_over_its_two_ends_eV": {"r²SCAN": [1.31, 0.26]}, "top_over_the_lowest_form_eV": {"r²SCAN": 2.11}}, {"hop": 7, "between_forms": ["N", "E"], "atoms_that_move_A": [["O", 1.59]], "O_at_the_top": {"height_A": -1.69, "neighbours_A": {"Mo": [1.9, 1.91, 2.04]}, "next_atom_beyond_those_A": 2.28, "Voronoi_volume_A3": 10.1, "Bader_charge_e": -1.23}, "top_over_its_two_ends_eV": {"r²SCAN": [0.35, 1.96]}, "top_over_the_lowest_form_eV": {"r²SCAN": 2.24}}, {"hop": 8, "between_forms": ["G", "N"], "atoms_that_move_A": [["O", 1.69]], "O_at_the_top": {"height_A": -1.71, "neighbours_A": {"Mo": [1.9, 1.92, 2.04, 2.22]}, "next_atom_beyond_those_A": 2.46, "Voronoi_volume_A3": 10.2, "Bader_charge_e": -1.23}, "top_over_its_two_ends_eV": {"r²SCAN": [1.6, 0.36]}, "top_over_the_lowest_form_eV": {"r²SCAN": 2.24}}], "lowest_route_along_[-111]": {"hops_in_a_repeat": 13, "repeat_A": {"[-111]": 13.64, "[1-12]": 7.72}, "highest_hop": 8, "migration_barrier_eV": {"r²SCAN": 2.24, "PBEsol": 2.09, "RPBE": 2.0}}, "lowest_route_along_[1-12]": {"hops_in_a_repeat": 5, "repeat_A": {"[-111]": 0.0, "[1-12]": 7.72}, "highest_hop": 4, "migration_barrier_eV": {"r²SCAN": 1.92, "PBEsol": 1.93, "RPBE": 1.66}}}], "result": {"in the perfect crystal": {"carried_in_r²SCAN_by": "O as an interstitial", "activation_energy_eV": {"r²SCAN": 0.02, "PBEsol": 0.07, "RPBE": 0.1}}, "along [-111]": {"carried_in_r²SCAN_by": "O as an interstitial", "activation_energy_eV": {"r²SCAN": 2.24, "PBEsol": 2.09, "RPBE": 2.0}}, "along [1-12]": {"carried_in_r²SCAN_by": "O as an interstitial", "activation_energy_eV": {"r²SCAN": 1.92, "PBEsol": 1.93, "RPBE": 1.66}}, "segregation_energy_eV_negative_if_bound": {"r²SCAN": -2.38, "PBEsol": -2.16, "RPBE": -2.07}, "easiest_top_over_the_lowest_state_in_the_perfect_crystal_eV": {"r²SCAN": -0.46, "PBEsol": -0.23, "RPBE": -0.41}, "easiest_direction_less_the_perfect_crystal_eV": {"r²SCAN": 1.9, "PBEsol": 1.86, "RPBE": 1.56}, "agreement": "The methods agree on the sign. In r²SCAN, PBEsol and RPBE the activation energy is higher along the interface. They span 0.34 eV, or 18% of the largest.", "with_the_segregation_energy_counted": {"about": "That difference plus the segregation energy is the change in the activation energy of the flux of O, while it's dilute and in equilibrium with the perfect crystal. A strongly bound one soon fills its sites, and then gains less.", "easiest_direction_less_the_perfect_crystal_eV": {"r²SCAN": -0.49, "PBEsol": -0.3, "RPBE": -0.51}, "agreement": "The methods agree on the sign. In r²SCAN, PBEsol and RPBE that flux has a lower activation energy along the interface. They span 0.21 eV, or 41% of the largest."}, "log10_rates": {"about": "The common logarithm of (kT/h) exp(−E/kT), per second, with that activation energy as E. The prefactor is assumed, and entropies and correlation are left out, so it may be off by a few powers of ten.", "at_100_C": {"easiest direction": {"r²SCAN": -13.0, "PBEsol": -13.2, "RPBE": -9.5, "spread": 3.7}, "perfect crystal": {"r²SCAN": 12.6, "PBEsol": 11.9, "RPBE": 11.5, "spread": 1.1}}, "at_400_C": {"easiest direction": {"r²SCAN": -1.2, "PBEsol": -1.3, "RPBE": 0.7, "spread": 2.0}, "perfect crystal": {"r²SCAN": 13.0, "PBEsol": 12.6, "RPBE": 12.4, "spread": 0.6}}}}, "structures": {"of": "O as an interstitial, at the interface, relaxed in r²SCAN", "cell_A": [[0.0, 7.7175, 0.0], [-13.6428, 0.0, 0.0], [0.6107, 1.8029, 22.695]], "interface_at_z_A": 11.35, "symbols": "Mo Mo Mo Mo Mo Mo Mo Mo Mo Mo Mo Mo Mo Mo Mo Ta Ta Ta Ta Ta Ta Ta Ta Ta Ta Ta Ta Ta Ta N N N N N N N N N N N N N N Mo Mo Mo Mo Mo Mo Mo Mo Mo Mo Mo Mo Mo Mo Mo Mo Mo Mo Mo Mo Mo Mo Mo Mo Mo Mo Mo Mo Mo Mo Mo Mo Mo Mo Mo Mo Mo Mo Mo Mo Mo Mo Mo Mo Mo Mo Mo Mo Mo Mo Mo Mo Mo Mo Mo Mo Mo Mo Mo Mo N N N N N N N N N N N N N N Ta Ta Ta Ta Ta Ta Ta Ta Ta Ta Ta Ta Ta Ta N N N N N N N N N N N N N N Ta Ta Ta Ta Ta Ta Ta Ta Ta Ta Ta Ta Ta Ta N N N N N N N N N N N N N N Mo Mo Mo Mo Mo Mo Mo Mo Mo Mo Mo Mo Mo Mo O", "lowest_form_A": [[2.84, -5.92, 22.24], [1.86, -3.54, 22.28], [1.14, -0.99, 22.14], [5.51, -5.69, 22.22], [4.52, -3.18, 22.16], [3.78, -0.6, 22.22], [8.24, -5.53, 22.07], [7.29, -3.04, 22.18], [6.44, -0.48, 22.2], [11.09, -5.78, 22.06], [10.14, -3.08, 22.05], [9.21, -0.42, 22.05], [13.85, 1.66, 22.1], [12.91, -3.39, 22.07], [12.03, -0.74, 22.06], [10.18, -2.98, 19.2], [7.3, -2.43, 19.22], [4.36, -1.84, 19.28], [1.38, -1.24, 19.28], [12.1, -0.73, 19.21], [9.22, -0.23, 19.19], [6.33, 0.34, 19.23], [3.37, 0.92, 19.3], [14.04, 1.52, 19.24], [11.14, -5.72, 19.2], [8.26, -5.19, 19.2], [5.35, -4.61, 19.26], [2.38, -4.01, 19.32], [13.06, -3.46, 19.22], [10.5, -1.34, 20.61], [7.66, -0.77, 20.51], [4.77, -0.21, 20.51], [1.61, 0.48, 20.64], [12.4, 0.93, 20.63], [9.55, 1.38, 20.6], [6.69, -5.72, 20.5], [3.77, -5.15, 20.58], [0.64, -4.49, 20.63], [11.44, -4.07, 20.61], [8.6, -3.58, 20.58], [5.73, -2.95, 20.52], [2.65, -2.31, 20.7], [13.34, -1.78, 20.62], [1.23, -1.25, 1.73], [0.32, -6.4, 1.76], [13.09, -3.81, 1.67], [3.97, -1.14, 1.74], [3.06, -6.32, 1.76], [2.15, -3.79, 1.74], [6.72, -1.08, 1.62], [5.79, -6.23, 1.62], [4.86, -3.69, 1.66], [9.46, -1.11, 1.6], [8.55, -6.23, 1.6], [7.63, -3.66, 1.6], [12.18, -1.21, 1.64], [11.27, -6.32, 1.62], [10.37, -3.71, 1.61], [0.33, -2.44, 3.94], [13.06, 0.14, 3.92], [12.15, -4.99, 3.9], [3.08, -2.45, 3.94], [2.16, 0.12, 3.97], [1.24, -5.02, 3.96], [5.81, -2.42, 3.89], [4.9, 0.14, 3.92], [3.99, -5.03, 3.93], [8.53, -2.38, 3.86], [7.62, 0.19, 3.86], [6.72, -4.97, 3.87], [11.25, -2.41, 3.88], [10.34, 0.17, 3.86], [9.43, -4.96, 3.85], [13.06, -3.69, 6.15], [12.16, -1.11, 6.12], [11.26, -6.25, 6.1], [2.14, -3.74, 6.16], [1.24, -1.14, 6.16], [0.33, -6.27, 6.16], [4.89, -3.75, 6.12], [3.99, -1.18, 6.15], [3.07, -6.31, 6.16], [7.61, -3.71, 6.08], [6.72, -1.16, 6.1], [5.81, -6.31, 6.13], [10.35, -3.68, 6.09], [9.45, -1.13, 6.06], [8.53, -6.27, 6.07], [12.18, -4.88, 8.39], [11.27, -2.29, 8.35], [10.37, 0.28, 8.31], [1.28, -5.02, 8.41], [0.35, -2.39, 8.41], [13.08, 0.23, 8.41], [3.98, -5.11, 8.37], [3.04, -2.52, 8.35], [2.2, 0.08, 8.4], [6.71, -5.08, 8.34], [5.8, -2.62, 8.36], [4.9, 0.04, 8.37], [9.46, -4.89, 8.29], [8.58, -2.37, 8.28], [7.7, 0.16, 8.27], [10.54, -1.38, 12.02], [7.59, -0.73, 12.03], [4.62, -0.1, 12.08], [1.74, 0.39, 12.07], [12.48, 0.85, 12.05], [9.55, -6.32, 12.03], [6.59, -5.62, 12.1], [3.68, -5.08, 12.07], [0.78, -4.61, 12.07], [11.52, -4.13, 12.04], [8.58, -3.53, 12.03], [5.58, -2.91, 12.11], [2.68, -2.35, 12.08], [13.45, -1.88, 12.06], [10.19, -2.99, 13.45], [7.25, -2.39, 13.44], [4.32, -1.81, 13.48], [1.4, -1.28, 13.49], [12.14, -0.78, 13.46], [9.21, -0.23, 13.44], [6.27, 0.38, 13.45], [3.35, 0.94, 13.49], [0.44, -6.26, 13.48], [11.16, -5.75, 13.45], [8.24, -5.17, 13.46], [5.3, -4.56, 13.49], [2.38, -4.03, 13.5], [13.11, -3.52, 13.47], [10.51, -1.32, 14.88], [7.58, -0.75, 14.89], [4.65, -0.17, 14.92], [1.74, 0.37, 14.93], [12.46, 0.89, 14.9], [9.54, -6.28, 14.88], [6.6, -5.7, 14.91], [3.68, -5.13, 14.94], [0.77, -4.6, 14.93], [11.49, -4.07, 14.89], [8.56, -3.51, 14.89], [5.63, -2.93, 14.92], [2.71, -2.38, 14.94], [13.44, -1.85, 14.91], [10.18, -2.97, 16.32], [7.26, -2.41, 16.34], [4.33, -1.84, 16.38], [1.41, -1.28, 16.38], [12.13, -0.75, 16.34], [9.21, -0.21, 16.32], [6.28, 0.36, 16.34], [3.36, 0.92, 16.39], [0.44, -6.25, 16.36], [11.16, -5.72, 16.33], [8.23, -5.17, 16.33], [5.31, -4.6, 16.37], [2.38, -4.04, 16.4], [13.11, -3.5, 16.35], [10.51, -1.32, 17.75], [7.6, -0.76, 17.75], [4.66, -0.19, 17.8], [1.73, 0.38, 17.82], [12.45, 0.92, 17.77], [9.54, -6.28, 17.75], [6.62, -5.72, 17.77], [3.68, -5.14, 17.83], [0.76, -4.58, 17.81], [11.48, -4.06, 17.76], [8.57, -3.52, 17.76], [5.64, -2.95, 17.79], [2.7, -2.38, 17.84], [13.42, -1.83, 17.79], [1.41, -1.27, 10.65], [12.16, -0.91, 10.61], [9.29, -0.31, 10.63], [6.33, 0.69, 10.6], [3.35, -6.67, 10.64], [0.47, -6.3, 10.63], [11.21, -5.91, 10.62], [8.33, -5.22, 10.64], [5.3, -4.48, 10.67], [2.39, -3.99, 10.66], [13.16, -3.59, 10.63], [10.27, -3.14, 10.62], [7.43, -2.46, 10.62], [4.13, -1.78, 10.63], [5.88, -1.17, 9.88]], "top_of_the_easiest_route_A": [[2.84, -5.92, 22.24], [1.86, -3.54, 22.28], [1.14, -0.99, 22.14], [5.51, -5.69, 22.22], [4.52, -3.18, 22.16], [3.78, -0.6, 22.22], [8.24, -5.53, 22.07], [7.29, -3.04, 22.18], [6.44, -0.48, 22.2], [11.09, -5.78, 22.06], [10.14, -3.08, 22.05], [9.21, -0.42, 22.05], [13.85, 1.66, 22.1], [12.91, -3.39, 22.07], [12.03, -0.74, 22.06], [10.18, -2.98, 19.2], [7.3, -2.43, 19.22], [4.36, -1.84, 19.28], [1.38, -1.24, 19.28], [12.1, -0.73, 19.21], [9.22, -0.23, 19.19], [6.33, 0.34, 19.23], [3.37, 0.92, 19.3], [14.04, 1.52, 19.24], [11.14, -5.72, 19.2], [8.26, -5.19, 19.2], [5.35, -4.61, 19.26], [2.38, -4.01, 19.32], [13.06, -3.46, 19.22], [10.5, -1.34, 20.61], [7.66, -0.77, 20.51], [4.77, -0.21, 20.51], [1.61, 0.48, 20.64], [12.4, 0.93, 20.63], [9.55, 1.38, 20.6], [6.69, -5.72, 20.5], [3.77, -5.15, 20.58], [0.64, -4.49, 20.63], [11.44, -4.07, 20.61], [8.6, -3.58, 20.58], [5.73, -2.95, 20.52], [2.65, -2.31, 20.7], [13.34, -1.78, 20.62], [1.24, -1.26, 1.73], [0.34, -6.42, 1.75], [13.1, -3.83, 1.67], [3.98, -1.15, 1.73], [3.07, -6.34, 1.76], [2.16, -3.81, 1.74], [6.74, -1.1, 1.62], [5.8, -6.24, 1.62], [4.87, -3.7, 1.65], [9.48, -1.12, 1.59], [8.56, -6.25, 1.6], [7.65, -3.67, 1.6], [12.2, -1.23, 1.63], [11.29, -6.34, 1.62], [10.38, -3.73, 1.6], [0.36, -2.48, 3.92], [13.09, 0.1, 3.91], [12.18, -5.02, 3.88], [3.1, -2.48, 3.94], [2.18, 0.09, 3.96], [1.26, -5.06, 3.96], [5.83, -2.45, 3.88], [4.92, 0.11, 3.91], [4.01, -5.05, 3.93], [8.55, -2.42, 3.84], [7.64, 0.16, 3.84], [6.72, -5.01, 3.86], [11.28, -2.45, 3.86], [10.37, 0.13, 3.84], [9.46, -5.0, 3.84], [13.1, -3.75, 6.13], [12.21, -1.16, 6.08], [11.3, -6.32, 6.09], [2.19, -3.78, 6.16], [1.27, -1.19, 6.16], [0.37, -6.32, 6.15], [4.92, -3.79, 6.12], [4.01, -1.22, 6.13], [3.1, -6.36, 6.15], [7.65, -3.77, 6.06], [6.72, -1.19, 6.06], [5.83, -6.35, 6.11], [10.39, -3.76, 6.05], [9.47, -1.18, 6.02], [8.55, -6.34, 6.04], [12.22, -4.99, 8.36], [11.36, -2.41, 8.27], [10.4, 0.12, 8.26], [1.31, -5.07, 8.41], [0.42, -2.45, 8.39], [13.11, 0.16, 8.4], [4.03, -5.17, 8.37], [3.12, -2.57, 8.38], [2.23, 0.04, 8.4], [6.74, -5.16, 8.32], [5.81, -2.6, 8.31], [4.93, -0.02, 8.33], [9.47, -5.12, 8.25], [8.57, -2.46, 8.12], [7.64, 0.01, 8.32], [10.49, -1.29, 12.02], [7.49, -0.66, 12.05], [4.62, -0.07, 12.08], [1.74, 0.4, 12.08], [12.48, 0.87, 12.05], [9.48, -6.23, 12.09], [6.56, -5.6, 12.08], [3.67, -5.06, 12.08], [0.79, -4.6, 12.07], [11.54, -4.1, 12.06], [8.45, -3.55, 12.26], [5.56, -2.81, 12.09], [2.7, -2.33, 12.08], [13.45, -1.88, 12.05], [10.16, -2.96, 13.41], [7.22, -2.36, 13.49], [4.29, -1.78, 13.5], [1.4, -1.27, 13.48], [12.11, -0.76, 13.44], [9.19, -0.19, 13.44], [6.24, 0.42, 13.48], [3.34, 0.97, 13.49], [0.43, -6.25, 13.47], [11.15, -5.72, 13.46], [8.19, -5.14, 13.52], [5.27, -4.54, 13.5], [2.37, -4.01, 13.49], [13.11, -3.51, 13.46], [10.49, -1.3, 14.87], [7.56, -0.72, 14.91], [4.63, -0.15, 14.94], [1.72, 0.38, 14.93], [12.45, 0.91, 14.9], [9.53, -6.26, 14.9], [6.58, -5.67, 14.94], [3.66, -5.12, 14.95], [0.76, -4.59, 14.92], [11.47, -4.05, 14.89], [8.54, -3.49, 14.92], [5.61, -2.91, 14.94], [2.69, -2.37, 14.94], [13.42, -1.84, 14.91], [10.18, -2.95, 16.32], [7.25, -2.39, 16.35], [4.32, -1.82, 16.39], [1.4, -1.27, 16.38], [12.12, -0.74, 16.33], [9.2, -0.2, 16.32], [6.27, 0.37, 16.36], [3.34, 0.94, 16.39], [0.43, -6.24, 16.36], [11.15, -5.71, 16.33], [8.22, -5.15, 16.35], [5.29, -4.58, 16.38], [2.37, -4.03, 16.4], [13.1, -3.49, 16.34], [10.51, -1.31, 17.75], [7.59, -0.75, 17.76], [4.65, -0.18, 17.81], [1.72, 0.39, 17.82], [12.45, 0.92, 17.77], [9.54, -6.28, 17.75], [6.61, -5.71, 17.78], [3.67, -5.14, 17.83], [0.75, -4.57, 17.81], [11.47, -4.05, 17.76], [8.57, -3.51, 17.76], [5.63, -2.94, 17.8], [2.69, -2.38, 17.84], [13.42, -1.82, 17.79], [1.42, -1.26, 10.64], [12.16, -0.95, 10.58], [9.25, -0.04, 10.62], [6.25, 0.56, 10.65], [3.35, -6.67, 10.64], [0.47, -6.32, 10.62], [11.15, -5.92, 10.65], [8.22, -5.02, 10.71], [5.28, -4.43, 10.66], [2.41, -3.97, 10.65], [13.23, -3.57, 10.62], [10.5, -3.43, 10.41], [7.02, -2.25, 10.68], [4.26, -1.65, 10.64], [8.68, -2.89, 10.04]]}, "notes_on_the_results": {"doubts": ["For O as an interstitial, at the interface: the host can rebuild around it into a structure that is 0.13 eV lower in r²SCAN, at the relaxations' settings. That was set aside, so its forms here are only metastable, and a route through rebuilt ones might have a lower top.", "For O as an interstitial, in the perfect crystal: its path is nearly flat, and in r²SCAN, PBEsol and RPBE the point that the search took for its top lies under its lowest form, so the energies count from that point, and the barrier is the size of their difference."]}, "run_times": ["search for forms and paths on the learned potential PET-MAD, 12 runs (128 to 188 atoms): 4 to 1,579 s each on 8 vCPUs (AMD EPYC, Intel Xeon).", "search for forms and paths on the learned potential PET-MAD (188 atoms): 8,788 s on 16 vCPUs (Intel Xeon).", "r²SCAN relaxations of forms, paths and saddles in the DFT code, 48 runs (187 to 188 atoms): 369 to 7,290 s each on 16 vCPUs (AMD EPYC, Intel Xeon).", "r²SCAN single point, with a search for lower electronic states, in the DFT code, 6 runs (128 to 187 atoms): 33 to 62 s each on one H100.", "PBEsol stresses of the perfect crystal, for its lattice, in the DFT code (1 atoms): 5 s on 16 vCPUs (AMD EPYC).", "PBEsol single point, with a search for lower electronic states, in the DFT code, 10 runs (129 to 188 atoms): 29 to 46 s each on one H100.", "RPBE stresses of the perfect crystal, for its lattice, in the DFT code (1 atoms): 4 s on 16 vCPUs (AMD EPYC).", "RPBE single point, with a search for lower electronic states, in the DFT code, 9 runs (129 to 188 atoms): 20 to 59 s each on one H100.", "r²SCAN single point, with a search for lower electronic states, in the DFT code, 23 runs (128 to 188 atoms): 411 to 2,332 s each on 16 vCPUs (AMD EPYC, Intel Xeon, Intel Xeon 6975P-C).", "r²SCAN relaxations of forms, paths and saddles in the DFT code, 4 runs (128 to 129 atoms): 801 to 2,592 s each on 8 vCPUs (AMD EPYC 9755, Intel Xeon).", "PBEsol single point, with a search for lower electronic states, in the DFT code, 2 runs (128 atoms): 219 to 408 s each on 16 vCPUs (AMD EPYC, Intel Xeon).", "RPBE single point, with a search for lower electronic states, in the DFT code, 3 runs (128 to 129 atoms): 174 to 499 s each on 16 vCPUs (AMD EPYC, Intel Xeon)."]}